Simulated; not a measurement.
{"material": "C2/m CoGe(001) on I4/mmm Sr₃Ti₂O₇(001)", "family": "metals on semiconductors and insulators", "design": {"substrate": "Sr3Ti2O7", "film": "CoGe", "fit": 1}, "method": "One abrupt interface between two stoichiometric slabs in vacuum, at 0 K, with the film strained to the substrate. Indices are on the axes of each space group's standard setting. Each crystal was relaxed beforehand in r²SCAN+rVV10 in VASP. The learned potential PET-MAD ranked its faces and endings, and with D3 chose the arrangement, and but for magnetic metals and some other magnets set the film's thinning and inner displacements and each slab's far face, which DFT holds as they are. r²SCAN+rVV10 in our DFT code (PAW, 480 eV, dipole correction) relaxed up to 6 Å on each side of the interface, and the same atoms of each slab alone, for up to three pairs of endings. The values are those of the pair with the highest work of separation less the cost of its two cuts, which is the potential's less what the bare slabs gain in DFT. Band edges are those of the unstrained bulk crystals in HSE06, plus any spin–orbit shift from r²SCAN in VASP, lined up by the atoms' potentials in each slab's middle, and followed to the interface along any field there.", "check_against_measurements": {"summary": "The barriers were compared with published measurements on 249 pairs, whatever face was measured and with a pair's two barriers related by its measured gap, and were 0.45 eV off for electrons and 0.53 for holes (root mean square), with the largest misses on wide gaps. Their differences between two substrates under one metal beat predicting none, though for electrons only narrowly without the gaps of over 5 eV, but those between two metals on one substrate didn't: they were 0.44 eV off against 0.38, though 70% of those measured at 0.2 eV or more had the right sign. The works were compared with those of 62 pairs, mostly from liquid drops on ceramics or glass and then raised by 28% (the median by which the solid metals' calculated surface energies exceed their liquids' measured surface tensions), and were 0.76 J/m² too high on average, most of all on nitrides, SiC and diamond, and their differences were worse than predicting none (1.04 against 0.54 J/m²). The dipole is unchecked. Where two metals' barriers were calculated to differ by 0.65 eV or more, the measured difference was typically a third of that, so a ranking of metals is the calculation's, and may not hold in real contacts. The 25 electron barriers that were calculated at 0.6 eV or less, with 1.5 eV or more for holes, were 0.5 eV too low on average. About a fifth of the library was added after this comparison: most of its magnets, ordered alloys and semimetals, every crystal of over 24 atoms, and those with Pr, Nd or a noble gas. Eleven electron barriers with those metals, seven of them Cr's, were then 0.77 eV off, or 0.43 without Cr on BN, which was 2.2 eV too low. Three more were stopped unfinished.", "properties": {"electron barrier": {"bar": "missed, with an error in a change of substrate of 0.63 eV, against a bar of 0.40 and 1.31 for predicting no change", "least_change_taken_as_resolved": "0.65 eV"}, "hole barrier": {"bar": "missed, with an error in a change of substrate of 0.80 eV, against a bar of 0.40 and 1.71 for predicting no change", "least_change_taken_as_resolved": "0.8 eV"}}, "failed": {"a barrier's change between two metals on one substrate": "an error of 0.44 eV, against a bar of 0.40 and 0.38 for predicting no change", "work of separation": "an error in a change of 1.04 J/m², against a bar of 0.45 and 0.54 for predicting no change"}}, "known_limit": "Against measurements of liquid metals on crystals with a gap, this method's works of separation did worse than predicting no change. They are those of ideal, clean faces, and can be many times the measured ones, above all on diamond, SiC and nitrides. Our DFT code often warns that a k-mesh, which is shifted off Γ, lacks the crystal's symmetry. For 107 bulk crystals with that warning, the HSE06 gaps were within 0.1 eV of VASP's. Its effect on the slabs is untested.", "warnings": ["Nothing tests how far the two crystals would react in time, or whether this interface could be grown. Other faces, endings or oxygen contents can give very different values."], "caution": "Some of these results are doubtful; see the notes after them.", "substrate": {"formula": "Sr3Ti2O7", "space_group": "I4/mmm", "lattice_lengths_A": [3.896, 3.896, 20.329], "face": "(001)", "cells_in_the_ending": 1, "outer_planes_before_relaxing": "SrO, TiO₂ at 2.0 Å", "on_the_relaxed_bare_face": "each element's outermost atom lies at a depth of 0.0 Å for O, 0.2 Å for Sr and 1.9 Å for Ti", "hse06_gap_eV": 3.45, "r2scan_rvv10_gap_without_spin_orbit_coupling_eV": 2.35, "spin_orbit_coupling_included": true, "bare_ionisation_energy_eV": 4.77, "bare_electron_affinity_eV": 1.31}, "film": {"formula": "CoGe", "space_group": "C2/m", "lattice_lengths_A": [11.555, 3.704, 4.861], "face": "(001)", "cells_in_the_ending": 1, "outer_planes_before_relaxing": "Co, Ge at 0.9 Å, CoGe at 1.5 Å, Co at 2.4 Å", "on_the_relaxed_bare_face": "each element's outermost atom lies at a depth of 0.0 Å for Ge and 0.0 Å for Co", "note": "The lattice lengths are the unstrained crystal's, and the bare levels the strained film's.", "bare_work_function_eV": 4.3}, "fit": "3 cells of CoGe(001) on 4 of Sr₃Ti₂O₇(001), with [130] along [010], in 60.7 Å² and 168 atoms; the film is strained by −0.8% and −4.6% in the plane and +1.8% along its normal", "values": {"electron_barrier_eV": 0.47, "hole_barrier_eV": 2.98, "work_of_separation_J_per_m2": 1.54, "shortest_distance_across_A": 1.84, "interface_dipole_eV": 2.52}, "standard_errors": {}, "definitions": {"electron_barrier_eV": "The substrate's conduction edge less the Fermi level.", "hole_barrier_eV": "The Fermi level less the substrate's valence edge.", "work_of_separation_J_per_m2": "The energy to part the interface into two relaxed slabs, with the film still strained.", "shortest_distance_across_A": "The shortest distance between an atom of the substrate and one of the film.", "interface_dipole_eV": "How far joining raises the film's levels against the substrate's, from where a common vacuum level puts them."}, "search": ["the learned potential PET-MAD, with D3's dispersion, relaxed 30 placings of 3 pairs of endings, and has a work of separation of 1.75 J/m² for this one", "Sr₃Ti₂O₇ ends, before relaxing and in one cell of its face, in SrO, TiO₂ at 2.0 Å", "CoGe ends, before relaxing and in one cell of its face, in Co, Ge at 0.9 Å, CoGe at 1.5 Å, Co at 2.4 Å"], "other_endings": ["in the same DFT with CoGe ending in Ge, CoGe at 0.6 Å, Co at 1.5 Å, CoGe at 2.5 Å, which ranks 0.66 J/m² behind: electron barrier 0.94 eV, hole barrier 2.52 eV, dipole +2.25 eV and work of separation 0.86 J/m², with a bare work function of 4.49 eV for CoGe and Ge–O nearest across (its joined cell's furthest atom, of Co, moved 0.60 Å)", "in the same DFT with CoGe ending in CoGe, Ge at 0.7 Å, Co at 1.6 Å, Ge at 2.4 Å, which ranks 0.71 J/m² behind: electron barrier 0.36 eV, hole barrier 3.09 eV, dipole +2.70 eV and work of separation 1.02 J/m², with a bare work function of 4.38 eV for CoGe and Ge–O nearest across (its joined cell's furthest atom, of Ge, moved 0.47 Å; less sure, for charge in r²SCAN's own bands)"], "bonding": "shortest distance across 1.84 Å (Co–O, the film's atom first); contacts within 1.17 times their covalent radii and 0.7 Å of both atoms' shortest: Co–O 4.9 per nm² at 1.84–1.88 Å, Ge–Sr 4.9 per nm² at 3.13–3.17 Å", "structure": {"cell_A": [[7.792, 0.0, 0.0], [0.0, 7.792, 0.0], [0.0, 0.0, 48.0]], "symbols": "O Sr Ti O O Sr O O O Ti Sr O O Sr Ti O O Sr O O O Ti Sr O O Sr Ti O O Sr O O O Ti Sr O O Sr Ti O O Sr O O O Ti Sr O O Sr Ti O O Sr O O O Ti Sr O O Sr Ti O O Sr O O O Ti Sr O O Sr Ti O O Sr O O O Ti Sr O O Sr Ti O O Sr O O O Ti Sr O Ge Ge Co Co Co Ge Ge Co Ge Ge Co Co Co Ge Ge Co Ge Ge Co Co Co Ge Ge Co Ge Ge Co Co Co Ge Ge Co Ge Ge Co Co Co Ge Ge Co Ge Ge Co Co Co Ge Ge Co Ge Ge Co Co Co Ge Ge Co Ge Ge Co Co Co Ge Ge Co Ge Ge Co Co Co Ge Ge Co", "substrate_atoms": 96, "positions_from_the_learned_potential_A": [[3.89, 3.89, 7.23], [1.96, 1.95, 7.43], [0.01, 0.0, 9.14], [3.89, 1.95, 9.18], [1.95, 3.89, 9.18], [1.95, 1.95, 11.16], [7.79, 7.79, 11.15], [0.0, 1.95, 13.09], [1.95, 0.0, 13.09], [0.0, 0.0, 13.12], [1.95, 1.95, 14.89], [0.0, 0.0, 15.08], [1.95, 1.95, 17.36], [0.0, 0.0, 17.55], [1.95, 1.95, 19.32], [1.95, 3.9, 19.35], [3.9, 1.95, 19.35], [7.79, 7.79, 21.27], [2.0, 1.95, 21.31], [1.98, 0.0, 23.2], [7.79, 1.96, 23.17], [1.94, 1.97, 23.25], [0.04, 7.76, 24.82], [1.79, 1.92, 25.24], [3.89, 7.79, 7.23], [1.96, 5.85, 7.43], [0.01, 3.9, 9.14], [3.89, 5.84, 9.18], [1.95, 7.79, 9.18], [1.95, 5.85, 11.16], [7.79, 3.89, 11.15], [0.0, 5.84, 13.09], [1.95, 3.9, 13.09], [0.0, 3.9, 13.12], [1.95, 5.84, 14.89], [0.0, 3.9, 15.08], [1.95, 5.84, 17.36], [0.0, 3.9, 17.55], [1.95, 5.84, 19.32], [1.95, 7.79, 19.35], [3.9, 5.84, 19.35], [7.78, 3.9, 21.29], [1.97, 5.82, 21.28], [1.96, 3.88, 23.25], [0.0, 5.82, 23.2], [1.97, 5.82, 23.26], [0.02, 3.98, 25.04], [1.98, 5.81, 25.13], [7.79, 3.89, 7.23], [5.85, 1.95, 7.43], [3.9, 0.0, 9.14], [7.79, 1.95, 9.18], [5.84, 3.89, 9.18], [5.85, 1.95, 11.16], [3.89, 7.79, 11.15], [3.9, 1.95, 13.09], [5.84, 0.0, 13.09], [3.9, 0.0, 13.12], [5.84, 1.95, 14.89], [3.9, 0.0, 15.08], [5.84, 1.95, 17.36], [3.9, 0.0, 17.55], [5.84, 1.95, 19.32], [5.84, 3.9, 19.35], [7.79, 1.95, 19.35], [3.89, 0.0, 21.29], [5.79, 2.0, 21.32], [5.82, 0.01, 23.17], [3.88, 1.98, 23.4], [5.83, 1.96, 23.3], [3.81, 7.76, 25.03], [5.96, 1.84, 25.23], [7.79, 7.79, 7.23], [5.85, 5.85, 7.43], [3.9, 3.9, 9.14], [7.79, 5.84, 9.18], [5.84, 7.79, 9.18], [5.85, 5.85, 11.16], [3.89, 3.89, 11.15], [3.9, 5.84, 13.09], [5.84, 3.9, 13.09], [3.9, 3.9, 13.12], [5.84, 5.84, 14.89], [3.9, 3.9, 15.08], [5.84, 5.84, 17.36], [3.9, 3.9, 17.55], [5.84, 5.84, 19.32], [5.84, 7.79, 19.35], [7.79, 5.84, 19.35], [3.9, 3.89, 21.29], [5.84, 5.8, 21.31], [5.83, 3.91, 23.39], [3.91, 5.83, 23.25], [5.82, 5.85, 23.25], [3.86, 3.92, 25.25], [5.88, 6.01, 25.24], [3.47, 4.33, 40.77], [2.68, 7.72, 40.1], [0.43, 7.37, 39.94], [2.2, 5.61, 39.34], [1.28, 1.33, 38.32], [4.17, 6.23, 38.23], [0.94, 6.85, 37.62], [2.49, 5.31, 36.82], [1.45, 1.16, 35.91], [3.44, 6.96, 35.43], [1.13, 6.66, 35.2], [2.8, 5.0, 34.36], [1.86, 0.74, 33.52], [4.75, 5.64, 33.29], [1.53, 6.27, 32.79], [3.1, 4.7, 31.92], [1.99, 0.52, 31.05], [4.09, 6.34, 30.49], [1.76, 6.04, 30.38], [3.44, 4.35, 29.45], [2.36, 0.07, 28.67], [0.12, 7.68, 27.95], [2.13, 5.65, 28.03], [6.34, 1.45, 26.99], [6.06, 6.93, 40.77], [5.28, 2.52, 40.1], [3.02, 2.18, 39.94], [4.8, 0.41, 39.34], [3.88, 3.93, 38.32], [6.77, 1.03, 38.23], [3.54, 1.66, 37.62], [5.09, 0.12, 36.82], [4.04, 3.75, 35.91], [6.04, 1.77, 35.43], [3.73, 1.47, 35.2], [5.4, 7.6, 34.36], [4.46, 3.34, 33.52], [7.35, 0.44, 33.29], [4.13, 1.07, 32.79], [5.68, 7.31, 31.92], [4.65, 3.15, 31.11], [6.57, 1.23, 30.59], [4.24, 0.86, 30.37], [6.09, 7.1, 29.43], [5.21, 2.58, 28.81], [2.89, 2.36, 28.47], [4.57, 0.28, 27.99], [6.09, 6.53, 27.01], [0.87, 1.74, 40.77], [0.08, 5.12, 40.1], [5.62, 4.78, 39.94], [7.39, 3.01, 39.34], [6.47, 6.52, 38.32], [1.57, 3.63, 38.23], [6.14, 4.26, 37.62], [7.68, 2.72, 36.82], [6.64, 6.35, 35.91], [0.84, 4.36, 35.43], [6.33, 4.07, 35.2], [0.2, 2.41, 34.36], [7.06, 5.94, 33.52], [2.16, 3.04, 33.29], [6.73, 3.67, 32.79], [0.49, 2.11, 31.92], [7.27, 5.8, 31.05], [1.46, 3.71, 30.5], [6.94, 3.56, 30.37], [0.7, 1.71, 29.44], [7.71, 5.44, 28.66], [5.43, 4.91, 28.46], [7.51, 3.22, 28.0], [1.27, 1.72, 27.01]], "relaxed_positions_A": [[3.89, 3.89, 7.23], [1.96, 1.95, 7.43], [0.01, 0.0, 9.14], [3.89, 1.95, 9.18], [1.95, 3.89, 9.18], [1.95, 1.95, 11.16], [7.79, 7.79, 11.15], [0.0, 1.95, 13.09], [1.95, 0.0, 13.09], [0.0, 0.0, 13.12], [1.95, 1.95, 14.89], [0.0, 0.0, 15.08], [1.95, 1.95, 17.36], [0.0, 0.0, 17.55], [1.95, 1.95, 19.32], [1.95, 3.9, 19.35], [3.9, 1.95, 19.35], [7.79, 7.79, 21.28], [1.98, 1.96, 21.3], [1.96, 0.01, 23.21], [7.78, 1.97, 23.18], [1.93, 1.98, 23.25], [0.03, 7.77, 24.86], [1.81, 1.94, 25.25], [3.89, 7.79, 7.23], [1.96, 5.85, 7.43], [0.01, 3.9, 9.14], [3.89, 5.84, 9.18], [1.95, 7.79, 9.18], [1.95, 5.85, 11.16], [7.79, 3.89, 11.15], [0.0, 5.84, 13.09], [1.95, 3.9, 13.09], [0.0, 3.9, 13.12], [1.95, 5.84, 14.89], [0.0, 3.9, 15.08], [1.95, 5.84, 17.36], [0.0, 3.9, 17.55], [1.95, 5.84, 19.32], [1.95, 7.79, 19.35], [3.9, 5.84, 19.35], [7.79, 3.91, 21.3], [1.96, 5.84, 21.27], [1.95, 3.89, 23.24], [-0.01, 5.84, 23.21], [1.96, 5.83, 23.28], [0.0, 3.99, 25.06], [1.98, 5.82, 25.13], [7.79, 3.89, 7.23], [5.85, 1.95, 7.43], [3.9, 0.0, 9.14], [7.79, 1.95, 9.18], [5.84, 3.89, 9.18], [5.85, 1.95, 11.16], [3.89, 7.79, 11.15], [3.9, 1.95, 13.09], [5.84, 0.0, 13.09], [3.9, 0.0, 13.12], [5.84, 1.95, 14.89], [3.9, 0.0, 15.08], [5.84, 1.95, 17.36], [3.9, 0.0, 17.55], [5.84, 1.95, 19.32], [5.84, 3.9, 19.35], [7.79, 1.95, 19.35], [3.88, 0.0, 21.3], [5.8, 1.99, 21.3], [5.82, 0.01, 23.18], [3.88, 1.98, 23.34], [5.83, 1.97, 23.27], [3.8, 7.79, 25.06], [5.92, 1.88, 25.19], [7.79, 7.79, 7.23], [5.85, 5.85, 7.43], [3.9, 3.9, 9.14], [7.79, 5.84, 9.18], [5.84, 7.79, 9.18], [5.85, 5.85, 11.16], [3.89, 3.89, 11.15], [3.9, 5.84, 13.09], [5.84, 3.9, 13.09], [3.9, 3.9, 13.12], [5.84, 5.84, 14.89], [3.9, 3.9, 15.08], [5.84, 5.84, 17.36], [3.9, 3.9, 17.55], [5.84, 5.84, 19.32], [5.84, 7.79, 19.35], [7.79, 5.84, 19.35], [3.89, 3.9, 21.3], [5.84, 5.82, 21.3], [5.82, 3.92, 23.34], [3.9, 5.84, 23.24], [5.82, 5.86, 23.25], [3.87, 3.92, 25.23], [5.85, 5.98, 25.25], [3.54, 4.26, 40.85], [2.75, 7.65, 40.19], [0.5, 7.3, 40.03], [2.27, 5.53, 39.42], [1.35, 1.26, 38.41], [4.24, 6.16, 38.32], [1.01, 6.78, 37.71], [2.56, 5.24, 36.91], [1.52, 1.08, 36.0], [3.51, 6.89, 35.52], [1.2, 6.59, 35.29], [2.87, 4.93, 34.45], [1.93, 0.67, 33.61], [4.82, 5.57, 33.38], [1.6, 6.2, 32.88], [3.17, 4.62, 32.01], [2.06, 0.44, 31.13], [4.14, 6.27, 30.6], [1.84, 5.96, 30.47], [3.47, 4.32, 29.5], [2.34, 0.06, 28.74], [0.02, 7.77, 28.03], [2.15, 5.64, 28.13], [6.25, 1.54, 26.97], [6.13, 6.86, 40.85], [5.35, 2.45, 40.19], [3.09, 2.11, 40.03], [4.86, 0.34, 39.42], [3.95, 3.85, 38.41], [6.84, 0.96, 38.32], [3.61, 1.59, 37.71], [5.16, 0.05, 36.91], [4.11, 3.68, 36.0], [6.1, 1.7, 35.52], [3.8, 1.4, 35.29], [5.46, 7.53, 34.45], [4.53, 3.27, 33.61], [7.42, 0.37, 33.38], [4.2, 1.0, 32.88], [5.76, 7.26, 31.99], [4.71, 3.09, 31.17], [6.63, 1.17, 30.57], [4.28, 0.8, 30.42], [6.09, 6.97, 29.53], [5.24, 2.56, 28.87], [2.94, 2.34, 28.45], [4.6, 0.25, 28.08], [6.06, 6.53, 27.04], [0.94, 1.66, 40.85], [0.15, 5.05, 40.19], [5.69, 4.7, 40.03], [7.46, 2.94, 39.42], [6.54, 6.45, 38.41], [1.64, 3.56, 38.32], [6.21, 4.18, 37.71], [7.75, 2.64, 36.91], [6.71, 6.28, 36.0], [0.91, 4.29, 35.52], [6.39, 3.99, 35.29], [0.27, 2.33, 34.45], [7.13, 5.87, 33.61], [2.23, 2.97, 33.38], [6.8, 3.6, 32.88], [0.53, 2.03, 31.99], [7.35, 5.74, 31.13], [1.52, 3.66, 30.6], [6.99, 3.51, 30.42], [0.82, 1.7, 29.53], [7.74, 5.45, 28.74], [5.46, 4.86, 28.45], [7.54, 3.2, 28.08], [1.26, 1.73, 27.04]], "largest_force_eV_per_A": 0.056}, "notes_on_the_results": {"warnings": ["The joined cell has rearranged, moving an atom of Co in CoGe by 3.6 Å, and another search could end elsewhere.", "Alone, the slab of CoGe has rearranged, moving an atom of Co by 2.7 Å, much as in the joined cell. Its bare levels are that slab's, and the work is measured against it."]}, "run_times": ["structure search with the learned potential PET-MAD and D3 (168 atoms): 406 s on 16 vCPUs (AMD EPYC).", "r²SCAN+rVV10 potentials and edges of a bulk crystal in our DFT code (12 atoms): 9 s on 16 vCPUs (AMD EPYC).", "HSE06 band edges of a bulk crystal in our DFT code (12 atoms): 14 s on 16 vCPUs (AMD EPYC).", "r²SCAN+rVV10 relaxation of a slab in our DFT code, 7 runs (72 to 168 atoms): 78 to 810 s each on 16 vCPUs (Intel Xeon).", "r²SCAN+rVV10 single point of a slab in our DFT code, 7 runs (72 to 168 atoms): 116 to 998 s each on 16 vCPUs (Intel Xeon)."]}